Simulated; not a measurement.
{"series": "The cleavage of fcc crystals on (1 1 1), with H between sites, 1 in 2 cells", "what_changes": "the crystal", "about": "These values are gathered from the members' own records, and the series may have further members that aren't given here. A pair of members is compared in the methods that have both. The methods disagree on it if two put it in opposite orders, each by more than any stated margin, and it's otherwise too close to tell if one is within that margin. Signs are counted likewise. A percentage is null where the mean size is within the margin. Agreement between methods doesn't show that they're right.", "quantities": [{"quantity": "the change in the relaxed work of separation, in eV for each guest", "methods_and_checks": ["The work of separation is the energy to part the crystal at a cut, per unit area, and so is the sum of the two new faces' energies. The rigid one moves the two sides apart with no atom relaxed, and the traction is its slope with the opening. The relaxed work's change for each guest is the guest's energy on the new face less that in the crystal, which is the segregation energy in Rice and Wang's theory of embrittlement. A negative one weakens the crystal. The number of guests is fixed, as in a fast fracture, and every cell is neutral. r²SCAN relaxed a member in VASP 6.6.1 (a patched build), and any other functional is a single point on its structures, strained to its own lattice but for HSE06 and r²SCAN+rVV10. On the cases calculated so far, the main method passed its check against published measurements, most of them taken from abstracts or at second hand: against hydrogen's measured heats of adsorption on metals, less those of solution, the sign was right in 16 of 16. The size was off by 27% (0.19 eV) at the median of 16, and typically 1.3 times the measured one, and the order was right in 96% of the pairs whose measurements differ by over 30%."], "members": [{"member": "Al", "r2SCAN": -0.62, "PBEsol": -0.51, "RPBE": -0.54, "r2SCAN+rVV10": -0.61}, {"member": "Cu", "r2SCAN": -0.75, "PBEsol": -0.66, "RPBE": -0.64, "r2SCAN+rVV10": -0.75}, {"member": "Rh", "r2SCAN": -0.83, "PBEsol": -0.77, "RPBE": -0.72, "r2SCAN+rVV10": -0.82}, {"member": "Ir", "r2SCAN": -1.61, "PBEsol": -1.42, "RPBE": -1.46, "r2SCAN+rVV10": -1.61}], "agreement": {"margin": 0.03, "all methods": {"on_each_member's_sign": {"agree": 4, "disagree": 0}, "on_each_pair's_order": {"agree": 6, "disagree": 0}}, "PBEsol against r2SCAN": {"on_each_member's_sign": {"agree": 4, "disagree": 0}, "on_each_pair's_order": {"agree": 6, "disagree": 0}, "mean_difference": 0.113, "mean_absolute_difference_as_percent_of_the_mean_size": 11.8, "mean_absolute_difference_in_changes_between_members_as_percent_of_their_mean_size": 13.4}, "RPBE against r2SCAN": {"on_each_member's_sign": {"agree": 4, "disagree": 0}, "on_each_pair's_order": {"agree": 6, "disagree": 0}, "mean_difference": 0.113, "mean_absolute_difference_as_percent_of_the_mean_size": 11.8, "mean_absolute_difference_in_changes_between_members_as_percent_of_their_mean_size": 6.9}, "r2SCAN+rVV10 against r2SCAN": {"on_each_member's_sign": {"agree": 4, "disagree": 0}, "on_each_pair's_order": {"agree": 6, "disagree": 0}, "mean_difference": 0.005, "mean_absolute_difference_as_percent_of_the_mean_size": 0.5, "mean_absolute_difference_in_changes_between_members_as_percent_of_their_mean_size": 1.3}}}, {"quantity": "the change in the peak of the rigid traction, in per cent", "methods_and_checks": ["The work of separation is the energy to part the crystal at a cut, per unit area, and so is the sum of the two new faces' energies. The rigid one moves the two sides apart with no atom relaxed, and the traction is its slope with the opening. The relaxed work's change for each guest is the guest's energy on the new face less that in the crystal, which is the segregation energy in Rice and Wang's theory of embrittlement. A negative one weakens the crystal. The number of guests is fixed, as in a fast fracture, and every cell is neutral. r²SCAN relaxed a member in VASP 6.6.1 (a patched build), and any other functional is a single point on its structures, strained to its own lattice but for HSE06 and r²SCAN+rVV10. On the cases calculated so far, the main method passed its check against published measurements, most of them taken from abstracts or at second hand: against hydrogen's measured heats of adsorption on metals, less those of solution, the sign was right in 16 of 16. The size was off by 27% (0.19 eV) at the median of 16, and typically 1.3 times the measured one, and the order was right in 96% of the pairs whose measurements differ by over 30%."], "members": [{"member": "Al", "r2SCAN": -36.0, "PBEsol": -26.2, "RPBE": -31.9, "r2SCAN+rVV10": -34.5}, {"member": "Cu", "r2SCAN": -22.8, "PBEsol": -17.6, "RPBE": -17.9, "r2SCAN+rVV10": -21.5}, {"member": "Rh", "r2SCAN": -15.9, "PBEsol": -14.1, "RPBE": -13.6, "r2SCAN+rVV10": -15.2}, {"member": "Ir", "r2SCAN": -28.3, "PBEsol": -26.2, "RPBE": -27.9, "r2SCAN+rVV10": -26.9}], "agreement": {"margin": 1.0, "all methods": {"on_each_member's_sign": {"agree": 4, "disagree": 0}, "on_each_pair's_order": {"agree": 5, "disagree": 0, "too_close_to_tell": 1}}, "PBEsol against r2SCAN": {"on_each_member's_sign": {"agree": 4, "disagree": 0}, "on_each_pair's_order": {"agree": 5, "disagree": 0, "too_close_to_tell": 1}, "mean_difference": 4.73, "mean_absolute_difference_as_percent_of_the_mean_size": 18.3, "mean_absolute_difference_in_changes_between_members_as_percent_of_their_mean_size": 41.2}, "RPBE against r2SCAN": {"on_each_member's_sign": {"agree": 4, "disagree": 0}, "on_each_pair's_order": {"agree": 6, "disagree": 0}, "mean_difference": 2.93, "mean_absolute_difference_as_percent_of_the_mean_size": 11.4, "mean_absolute_difference_in_changes_between_members_as_percent_of_their_mean_size": 23.3}, "r2SCAN+rVV10 against r2SCAN": {"on_each_member's_sign": {"agree": 4, "disagree": 0}, "on_each_pair's_order": {"agree": 6, "disagree": 0}, "mean_difference": 1.23, "mean_absolute_difference_as_percent_of_the_mean_size": 4.8, "mean_absolute_difference_in_changes_between_members_as_percent_of_their_mean_size": 3.8}}}]}